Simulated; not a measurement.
{"material": "I4/mmm SrO₂(001) on I-42m Cu₂CdSiTe₄(110)", "family": "junctions of semiconductors and insulators", "design": {"substrate": "Cu2CdSiTe4", "film": "SrO2", "fit": 1}, "method": "One abrupt interface between two stoichiometric slabs in vacuum, at 0 K, with the film strained to the substrate. Indices are on the axes of each space group's standard setting. Each crystal was relaxed beforehand in r²SCAN+rVV10 in VASP. The learned potential PET-MAD ranked its faces and endings, and with D3 chose the arrangement, and but for magnetic metals and some other magnets set the film's thinning and inner displacements and each slab's far face, which DFT holds as they are. r²SCAN+rVV10 in our DFT code (PAW, 480 eV, dipole correction) relaxed up to 6 Å on each side of the interface, and the same atoms of each slab alone, for up to three pairs of endings. The values are those of the pair with the highest work of separation less the cost of its two cuts, which is the potential's less what the bare slabs gain in DFT. Band edges are those of the unstrained bulk crystals in HSE06, plus any spin–orbit shift from r²SCAN in VASP, lined up by the atoms' potentials in each slab's middle, and followed to the interface along any field there.", "check_against_measurements": {"summary": "The valence offsets were compared with published measurements on 103 pairs, whatever face was measured, and the conduction offsets on 40, many of them derived from measured gaps. They were 0.91 and 0.93 eV off (root mean square). Half of the valence offsets were within 0.38 eV, but 19 missed by over 1 eV, and the worst by 3.9 eV. Sorted afterwards, those with a face that is said to be made neutral by a partly filled plane, or with a warning of a field, did no better than predicting no change, and those with a gap of over 6 eV were about 1.2 eV off. The work and the dipole are unchecked. About a fifth of the library was added after this comparison: most of its magnets, ordered alloys and semimetals, every crystal of over 24 atoms, and those with Pr, Nd or a noble gas.", "properties": {"valence offset": {"bar": "missed, with a mean error in a change of 0.92 eV, against a bar of 0.35 and 1.76 for predicting no change", "least_change_taken_as_resolved": "0.95 eV"}, "conduction offset": {"bar": "missed, with a mean error in a change of 0.70 eV, against a bar of 0.35 and 1.42 for predicting no change", "least_change_taken_as_resolved": "0.95 eV"}}}, "known_limit": "Our DFT code often warns that a k-mesh, which is shifted off Γ, lacks the crystal's symmetry. For 107 bulk crystals with that warning, the HSE06 gaps were within 0.1 eV of VASP's. Its effect on the slabs is untested.", "warnings": ["Nothing tests how far the two crystals would react in time, or whether this interface could be grown. Other faces, endings or oxygen contents can give very different values."], "caution": "Some of these results are doubtful; see the notes after them.", "substrate": {"formula": "Cu2CdSiTe4", "space_group": "I-42m", "lattice_lengths_A": [6.119, 6.119, 11.788], "face": "(110)", "cells_in_the_ending": 1, "outer_planes_before_relaxing": "CuTe, CdSiTe₂ at 2.2 Å (the cut goes through a plane of Cu₂Te₂, and leaves it partly filled, with CuTe)", "on_the_relaxed_bare_face": "each element's outermost atom lies at a depth of 0.0 Å for Te, 0.8 Å for Cu, 2.1 Å for Si and 2.8 Å for Cd", "hse06_gap_eV": 1.14, "r2scan_rvv10_gap_without_spin_orbit_coupling_eV": 0.75, "spin_orbit_coupling_included": true, "bare_ionisation_energy_eV": 5.28, "bare_electron_affinity_eV": 4.14}, "film": {"formula": "SrO2", "space_group": "I4/mmm", "lattice_lengths_A": [3.532, 3.532, 6.64], "face": "(001)", "cells_in_the_ending": 1, "outer_planes_before_relaxing": "O, Sr at 0.7 Å, O at 1.5 Å", "on_the_relaxed_bare_face": "each element's outermost atom lies at a depth of 0.0 Å for O and 0.8 Å for Sr", "note": "The lattice lengths are the unstrained crystal's, and the bare levels the strained film's.", "hse06_gap_eV": 4.7, "r2scan_rvv10_gap_without_spin_orbit_coupling_eV": 3.46, "spin_orbit_coupling_included": true, "bare_ionisation_energy_eV": 5.98, "bare_electron_affinity_eV": 1.28}, "fit": "8 cells of SrO₂(001) on 2 of Cu₂CdSiTe₄(110), with [010] along [1-11], in 102.0 Å² and 240 atoms; the film is strained by +4.7% and −2.3% in the plane and −0.3% along its normal", "values": {"valence_offset_eV": -1.9, "conduction_offset_eV": 1.66, "work_of_separation_J_per_m2": 0.29, "shortest_distance_across_A": 1.94, "interface_dipole_eV": -1.2, "alignment": "straddling (type I), with the lower conduction edge in Cu₂CdSiTe₄ and the higher valence edge in Cu₂CdSiTe₄"}, "standard_errors": {}, "definitions": {"valence_offset_eV": "The film's valence edge less the substrate's.", "conduction_offset_eV": "The film's conduction edge less the substrate's.", "work_of_separation_J_per_m2": "The energy to part the interface into two relaxed slabs, with the film still strained.", "shortest_distance_across_A": "The shortest distance between an atom of the substrate and one of the film.", "interface_dipole_eV": "How far joining raises the film's levels against the substrate's, from where a common vacuum level puts them."}, "search": ["the learned potential PET-MAD, with D3's dispersion, relaxed 32 placings, and has a work of separation of 0.32 J/m² for this one", "Cu₂CdSiTe₄ ends, before relaxing and in one cell of its face, in CuTe, CdSiTe₂ at 2.2 Å (the cut goes through a plane of Cu₂Te₂, and leaves it partly filled, with CuTe)", "SrO₂ ends, before relaxing and in one cell of its face, in O, Sr at 0.7 Å, O at 1.5 Å"], "other_endings": [], "bonding": "shortest distance across 1.94 Å (O–Cu, the film's atom first); contacts within 1.17 times their covalent radii and 0.7 Å of both atoms' shortest: O–Cu 2.0 per nm² at 1.94–1.96 Å, Sr–Te 2.0 per nm² at 3.24–3.38 Å", "structure": {"cell_A": [[7.312, 0.0, 0.0], [2.931, 13.952, 0.0], [0.0, 0.0, 60.48]], "symbols": "Cu Te Cd Si Te Te Te Cu Cu Te Cd Si Te Te Te Cu Cu Te Cd Si Te Te Te Cu Cu Te Cd Si Te Te Te Cu Cu Te Cd Si Te Te Te Cu Cu Te Cd Si Te Te Te Cu Cu Te Cd Si Te Te Te Cu Cu Te Cd Si Te Te Te Cu Cu Te Cd Si Te Te Te Cu Cu Te Cd Si Te Te Te Cu Cu Te Cd Si Te Te Te Cu Cu Te Cd Si Te Te Te Cu O Sr O O Sr O O Sr O O Sr O O Sr O O Sr O O Sr O O Sr O O Sr O O Sr O O Sr O O Sr O O Sr O O Sr O O Sr O O Sr O O Sr O O Sr O O Sr O O Sr O O Sr O O Sr O O Sr O O Sr O O Sr O O Sr O O Sr O O Sr O O Sr O O Sr O O Sr O O Sr O O Sr O O Sr O O Sr O O Sr O O Sr O O Sr O O Sr O O Sr O O Sr O O Sr O O Sr O O Sr O O Sr O O Sr O O Sr O O Sr O", "substrate_atoms": 96, "positions_from_the_learned_potential_A": [[4.3, 0.52, 8.1], [6.52, 0.99, 7.28], [3.1, 3.41, 10.1], [7.3, 0.01, 9.4], [2.47, 0.71, 9.68], [5.47, 4.47, 9.22], [6.12, 0.95, 11.48], [6.07, 3.55, 11.55], [6.71, 13.93, 11.76], [1.24, 4.43, 11.9], [7.31, 0.0, 13.86], [2.56, 3.49, 13.86], [5.02, 4.15, 13.86], [2.67, 0.94, 13.86], [1.28, 4.43, 15.84], [3.66, 0.0, 16.02], [6.22, 3.49, 16.02], [6.03, 0.94, 16.2], [2.56, 3.49, 18.18], [7.31, 0.0, 18.18], [2.46, 0.66, 18.18], [5.23, 4.43, 18.18], [6.03, 0.94, 20.17], [6.22, 3.49, 20.35], [3.66, 0.0, 20.35], [1.28, 4.43, 20.52], [7.31, 0.0, 22.51], [2.56, 3.49, 22.51], [5.02, 4.15, 22.51], [2.67, 0.94, 22.51], [1.28, 4.43, 24.5], [3.66, 0.0, 24.68], [6.22, 3.49, 24.68], [6.03, 0.94, 24.85], [2.56, 3.49, 26.84], [7.31, 0.0, 26.84], [2.46, 0.66, 26.84], [5.23, 4.43, 26.84], [6.01, 0.96, 28.81], [6.29, 3.54, 29.05], [3.5, 0.11, 29.17], [1.38, 4.47, 29.08], [3.41, 13.76, 30.65], [2.66, 3.54, 31.11], [5.22, 4.02, 31.36], [2.81, 1.02, 31.5], [1.54, 4.98, 32.75], [6.93, 3.45, 33.21], [2.11, 7.5, 8.1], [4.33, 7.97, 7.28], [8.22, 10.38, 10.1], [5.11, 6.98, 9.4], [7.59, 7.69, 9.68], [3.28, 11.44, 9.22], [3.93, 7.93, 11.48], [3.88, 10.53, 11.55], [1.59, 6.96, 11.76], [6.37, 11.4, 11.9], [5.12, 6.98, 13.86], [7.68, 10.46, 13.86], [2.83, 11.12, 13.86], [7.79, 7.92, 13.86], [6.4, 11.41, 15.84], [8.78, 6.98, 16.02], [4.03, 10.46, 16.02], [3.84, 7.92, 16.2], [7.68, 10.46, 18.18], [5.12, 6.98, 18.18], [7.58, 7.64, 18.18], [3.04, 11.41, 18.18], [3.84, 7.92, 20.17], [4.03, 10.46, 20.35], [8.78, 6.98, 20.35], [6.4, 11.41, 20.52], [5.12, 6.98, 22.51], [7.68, 10.46, 22.51], [2.83, 11.12, 22.51], [7.79, 7.92, 22.51], [6.4, 11.41, 24.5], [8.78, 6.98, 24.68], [4.03, 10.46, 24.68], [3.84, 7.92, 24.85], [7.68, 10.46, 26.84], [5.12, 6.98, 26.84], [7.58, 7.64, 26.84], [3.04, 11.41, 26.84], [3.84, 7.9, 28.85], [3.97, 10.49, 29.08], [8.65, 7.07, 29.14], [6.35, 11.47, 29.02], [5.64, 6.68, 30.62], [7.52, 10.5, 31.04], [2.73, 11.11, 31.25], [7.91, 8.02, 31.43], [6.28, 11.72, 32.79], [4.14, 10.52, 33.34], [8.98, 7.96, 53.2], [7.25, 6.22, 52.4], [1.67, 7.96, 51.69], [7.24, 6.23, 49.87], [5.51, 4.48, 49.12], [7.25, 6.22, 48.38], [5.52, 4.47, 46.57], [7.25, 6.22, 45.82], [5.52, 4.47, 45.07], [7.25, 6.22, 43.26], [5.52, 4.47, 42.51], [7.25, 6.22, 41.76], [5.52, 4.47, 39.95], [7.21, 6.27, 39.22], [5.45, 4.54, 38.46], [7.19, 6.27, 36.67], [5.38, 4.58, 35.92], [7.19, 6.24, 35.17], [5.33, 7.96, 53.2], [3.59, 6.22, 52.4], [5.33, 7.96, 51.69], [3.58, 6.23, 49.87], [1.85, 4.48, 49.12], [3.6, 6.22, 48.38], [1.86, 4.47, 46.57], [3.6, 6.22, 45.82], [1.86, 4.47, 45.07], [3.6, 6.22, 43.26], [1.86, 4.47, 42.51], [3.6, 6.22, 41.76], [1.86, 4.47, 39.95], [3.56, 6.26, 39.23], [1.71, 4.58, 38.47], [3.59, 6.3, 36.71], [1.88, 4.58, 35.97], [3.59, 6.32, 35.2], [5.15, 11.45, 53.2], [3.41, 9.71, 52.4], [5.15, 11.45, 51.69], [3.4, 9.72, 49.87], [8.98, 7.97, 49.12], [3.42, 9.71, 48.38], [1.68, 7.96, 46.57], [3.42, 9.71, 45.82], [1.68, 7.96, 45.07], [3.42, 9.71, 43.26], [1.68, 7.96, 42.51], [3.42, 9.71, 41.76], [1.68, 7.96, 39.95], [3.35, 9.76, 39.28], [8.92, 8.08, 38.46], [3.49, 9.75, 36.24], [8.94, 7.98, 35.87], [3.12, 9.7, 34.75], [8.8, 11.45, 53.2], [7.06, 9.71, 52.4], [8.8, 11.45, 51.69], [7.06, 9.72, 49.87], [5.32, 7.97, 49.12], [7.07, 9.71, 48.38], [5.34, 7.96, 46.57], [7.07, 9.71, 45.82], [5.34, 7.96, 45.07], [7.07, 9.71, 43.26], [5.34, 7.96, 42.51], [7.07, 9.71, 41.76], [5.34, 7.96, 39.95], [7.05, 9.74, 39.23], [5.19, 8.12, 38.47], [7.18, 9.69, 36.73], [5.37, 7.97, 35.97], [7.03, 9.71, 35.24], [2.03, 0.99, 53.2], [3.23, 13.19, 52.4], [2.04, 0.99, 51.69], [3.22, 13.21, 49.87], [8.8, 11.46, 49.12], [3.24, 13.19, 48.38], [8.81, 11.45, 46.57], [3.24, 13.19, 45.82], [8.81, 11.45, 45.07], [3.24, 13.19, 43.26], [8.81, 11.45, 42.51], [3.24, 13.19, 41.76], [8.81, 11.45, 39.95], [3.2, 13.25, 39.18], [8.75, 11.53, 38.45], [3.01, 13.38, 36.58], [8.84, 11.49, 35.78], [3.44, 12.98, 35.19], [5.69, 0.99, 53.2], [6.88, 13.19, 52.4], [5.69, 0.99, 51.69], [6.88, 13.21, 49.87], [5.14, 11.46, 49.12], [6.89, 13.19, 48.38], [5.15, 11.45, 46.57], [6.89, 13.19, 45.82], [5.15, 11.45, 45.07], [6.89, 13.19, 43.26], [5.15, 11.45, 42.51], [6.89, 13.19, 41.76], [5.15, 11.45, 39.95], [6.87, 13.22, 39.25], [5.02, 11.53, 38.47], [6.65, 13.43, 36.78], [5.31, 11.48, 36.05], [6.93, 13.22, 35.3], [1.85, 4.47, 53.2], [7.43, 2.73, 52.4], [1.85, 4.47, 51.69], [7.42, 2.74, 49.87], [5.69, 0.99, 49.12], [7.44, 2.73, 48.38], [5.7, 0.99, 46.57], [7.44, 2.73, 45.82], [5.7, 0.99, 45.07], [7.44, 2.73, 43.26], [5.7, 0.99, 42.51], [7.44, 2.73, 41.76], [5.7, 0.99, 39.95], [7.37, 2.79, 39.29], [5.61, 1.13, 38.48], [7.32, 2.89, 36.17], [5.48, 1.09, 36.04], [7.19, 2.3, 34.76], [5.51, 4.47, 53.2], [3.77, 2.73, 52.4], [5.51, 4.47, 51.69], [3.76, 2.74, 49.87], [2.03, 0.99, 49.12], [3.78, 2.73, 48.38], [2.04, 0.99, 46.57], [3.78, 2.73, 45.82], [2.04, 0.99, 45.07], [3.78, 2.73, 43.26], [2.04, 0.99, 42.51], [3.78, 2.73, 41.76], [2.04, 0.99, 39.95], [3.7, 2.77, 39.22], [1.83, 1.18, 38.47], [3.67, 2.83, 36.67], [1.91, 1.02, 35.82], [3.65, 2.82, 35.17]], "relaxed_positions_A": [[4.3, 0.52, 8.1], [6.52, 0.99, 7.28], [3.1, 3.41, 10.1], [7.3, 0.01, 9.4], [2.47, 0.71, 9.68], [5.47, 4.47, 9.22], [6.12, 0.95, 11.48], [6.07, 3.55, 11.55], [6.71, 13.93, 11.76], [1.24, 4.43, 11.9], [7.31, 0.0, 13.86], [2.56, 3.49, 13.86], [5.02, 4.15, 13.86], [2.67, 0.94, 13.86], [1.28, 4.43, 15.84], [3.66, 0.0, 16.02], [6.22, 3.49, 16.02], [6.03, 0.94, 16.2], [2.56, 3.49, 18.18], [7.31, 0.0, 18.18], [2.46, 0.66, 18.18], [5.23, 4.43, 18.18], [6.03, 0.94, 20.17], [6.22, 3.49, 20.35], [3.66, 0.0, 20.35], [1.28, 4.43, 20.52], [7.31, 0.0, 22.51], [2.56, 3.49, 22.51], [5.02, 4.15, 22.51], [2.67, 0.94, 22.51], [1.28, 4.43, 24.5], [3.66, 0.0, 24.68], [6.22, 3.49, 24.68], [6.03, 0.94, 24.85], [2.56, 3.49, 26.84], [7.31, 0.0, 26.84], [2.46, 0.66, 26.84], [5.23, 4.43, 26.84], [6.0, 0.95, 28.82], [6.27, 3.53, 29.05], [3.52, 0.08, 29.14], [1.36, 4.45, 29.1], [3.4, 13.79, 30.65], [2.67, 3.55, 31.08], [5.24, 4.05, 31.37], [2.81, 1.02, 31.47], [1.55, 4.92, 32.77], [6.89, 3.45, 33.22], [2.11, 7.5, 8.1], [4.33, 7.97, 7.28], [8.22, 10.38, 10.1], [5.11, 6.98, 9.4], [7.59, 7.69, 9.68], [3.28, 11.44, 9.22], [3.93, 7.93, 11.48], [3.88, 10.53, 11.55], [1.59, 6.96, 11.76], [6.37, 11.4, 11.9], [5.12, 6.98, 13.86], [7.68, 10.46, 13.86], [2.83, 11.12, 13.86], [7.79, 7.92, 13.86], [6.4, 11.41, 15.84], [8.78, 6.98, 16.02], [4.03, 10.46, 16.02], [3.84, 7.92, 16.2], [7.68, 10.46, 18.18], [5.12, 6.98, 18.18], [7.58, 7.64, 18.18], [3.04, 11.41, 18.18], [3.84, 7.92, 20.17], [4.03, 10.46, 20.35], [8.78, 6.98, 20.35], [6.4, 11.41, 20.52], [5.12, 6.98, 22.51], [7.68, 10.46, 22.51], [2.83, 11.12, 22.51], [7.79, 7.92, 22.51], [6.4, 11.41, 24.5], [8.78, 6.98, 24.68], [4.03, 10.46, 24.68], [3.84, 7.92, 24.85], [7.68, 10.46, 26.84], [5.12, 6.98, 26.84], [7.58, 7.64, 26.84], [3.04, 11.41, 26.84], [3.83, 7.9, 28.85], [3.97, 10.49, 29.07], [8.66, 7.03, 29.12], [6.35, 11.45, 29.04], [5.63, 6.7, 30.61], [7.53, 10.5, 31.05], [2.75, 11.13, 31.25], [7.92, 8.01, 31.4], [6.3, 11.68, 32.83], [4.1, 10.53, 33.32], [8.97, 7.95, 53.18], [7.23, 6.21, 52.39], [1.66, 7.95, 51.68], [7.22, 6.22, 49.86], [5.49, 4.47, 49.11], [7.24, 6.21, 48.37], [5.5, 4.46, 46.55], [7.24, 6.21, 45.8], [5.5, 4.46, 45.06], [7.24, 6.21, 43.24], [5.5, 4.46, 42.5], [7.24, 6.21, 41.75], [5.5, 4.46, 39.93], [7.19, 6.28, 39.18], [5.44, 4.54, 38.45], [7.16, 6.29, 36.68], [5.36, 4.58, 35.91], [7.18, 6.22, 35.18], [5.31, 7.95, 53.18], [3.58, 6.21, 52.39], [5.32, 7.95, 51.68], [3.57, 6.22, 49.86], [1.84, 4.47, 49.11], [3.59, 6.21, 48.37], [1.85, 4.46, 46.55], [3.58, 6.21, 45.8], [1.85, 4.46, 45.06], [3.59, 6.21, 43.24], [1.85, 4.46, 42.5], [3.59, 6.21, 41.75], [1.85, 4.46, 39.93], [3.53, 6.27, 39.19], [1.67, 4.6, 38.47], [3.59, 6.3, 36.7], [1.85, 4.57, 35.97], [3.56, 6.32, 35.21], [5.13, 11.44, 53.18], [3.4, 9.69, 52.39], [5.13, 11.44, 51.68], [3.39, 9.71, 49.86], [8.97, 7.96, 49.11], [3.4, 9.7, 48.37], [1.67, 7.95, 46.55], [3.4, 9.7, 45.8], [1.67, 7.95, 45.06], [3.4, 9.7, 43.24], [1.67, 7.95, 42.5], [3.4, 9.7, 41.75], [1.67, 7.95, 39.93], [3.33, 9.76, 39.23], [8.91, 8.07, 38.45], [3.51, 9.73, 36.3], [8.95, 7.98, 35.86], [3.15, 9.71, 34.79], [8.79, 11.44, 53.18], [7.05, 9.69, 52.39], [8.79, 11.44, 51.68], [7.04, 9.71, 49.86], [5.31, 7.96, 49.11], [7.06, 9.7, 48.37], [5.32, 7.95, 46.55], [7.06, 9.7, 45.8], [5.32, 7.95, 45.06], [7.06, 9.7, 43.24], [5.32, 7.95, 42.5], [7.06, 9.7, 41.75], [5.32, 7.95, 39.93], [7.03, 9.73, 39.2], [5.15, 8.14, 38.47], [7.2, 9.67, 36.74], [5.37, 7.97, 35.93], [7.05, 9.7, 35.25], [2.02, 0.97, 53.18], [3.21, 13.18, 52.39], [2.02, 0.97, 51.68], [3.21, 13.2, 49.86], [8.79, 11.45, 49.11], [3.22, 13.18, 48.37], [8.8, 11.44, 46.55], [3.22, 13.18, 45.8], [8.8, 11.44, 45.06], [3.22, 13.18, 43.24], [8.8, 11.44, 42.5], [3.22, 13.18, 41.75], [8.8, 11.44, 39.93], [3.17, 13.26, 39.13], [8.72, 11.54, 38.45], [2.93, 13.43, 36.57], [8.87, 11.46, 35.76], [3.48, 12.94, 35.26], [5.68, 0.97, 53.18], [6.87, 13.18, 52.39], [5.68, 0.97, 51.68], [6.86, 13.2, 49.86], [5.13, 11.45, 49.11], [6.88, 13.18, 48.37], [5.14, 11.44, 46.55], [6.88, 13.18, 45.8], [5.14, 11.44, 45.06], [6.88, 13.18, 43.24], [5.14, 11.44, 42.5], [6.88, 13.18, 41.75], [5.14, 11.44, 39.93], [6.85, 13.22, 39.23], [4.99, 11.53, 38.46], [6.55, 13.49, 36.79], [5.34, 11.45, 36.06], [6.94, 13.18, 35.38], [1.84, 4.46, 53.18], [7.41, 2.72, 52.39], [1.84, 4.46, 51.68], [7.41, 2.73, 49.86], [5.67, 0.98, 49.11], [7.42, 2.72, 48.37], [5.68, 0.98, 46.55], [7.42, 2.72, 45.8], [5.68, 0.98, 45.06], [7.42, 2.72, 43.24], [5.68, 0.98, 42.5], [7.42, 2.72, 41.75], [5.68, 0.98, 39.93], [7.34, 2.8, 39.26], [5.6, 1.12, 38.47], [7.28, 2.91, 36.21], [5.42, 1.11, 36.03], [7.15, 2.34, 34.81], [5.5, 4.46, 53.18], [3.76, 2.72, 52.39], [5.5, 4.46, 51.68], [3.75, 2.73, 49.86], [2.02, 0.98, 49.11], [3.77, 2.72, 48.37], [2.03, 0.98, 46.55], [3.77, 2.72, 45.8], [2.03, 0.98, 45.06], [3.77, 2.72, 43.24], [2.03, 0.98, 42.5], [3.77, 2.72, 41.75], [2.03, 0.98, 39.93], [3.68, 2.77, 39.18], [1.79, 1.21, 38.48], [3.63, 2.86, 36.7], [1.85, 1.03, 35.8], [3.63, 2.82, 35.2]], "largest_force_eV_per_A": 0.059}, "notes_on_the_results": {"warnings": ["Cu₂CdSiTe₄'s bare levels, and so the dipole, are those of its partly filled plane, and may be far from a real surface's. So may the line-up, where the crystals hardly bond."]}, "run_times": ["structure search with the learned potential PET-MAD and D3 (240 atoms): 427 s on 16 vCPUs (Intel Xeon).", "r²SCAN+rVV10 potentials and edges of a bulk crystal in our DFT code, 2 runs (3 to 8 atoms): 7 to 8 s each on 16 vCPUs (AMD EPYC, Intel Xeon).", "HSE06 band edges of a bulk crystal in our DFT code, 2 runs (3 to 8 atoms): 8 to 15 s each on 16 vCPUs (AMD EPYC, Intel Xeon).", "r²SCAN+rVV10 relaxation of a slab in our DFT code, 3 runs (96 to 240 atoms): 173 to 1,551 s each on 16 vCPUs (AMD EPYC, Intel Xeon).", "r²SCAN+rVV10 single point of a slab in our DFT code (240 atoms): 252 s on 60 vCPUs (Intel Xeon).", "r²SCAN+rVV10 single point of a slab in our DFT code, 2 runs (96 to 144 atoms): 156 to 165 s each on 16 vCPUs (Intel Xeon)."]}